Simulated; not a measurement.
{"series": "Single impacts of Ar on chlorinated monoclinic HfO₂(-111), with 2.3 terminal Cl and 6.9 bridging Cl per nm², along the normal, aimed at a point 0.1 Å from the highest atom, which is Cl", "what_changes": "the impact's energy", "about": "These values are gathered from the members' own records, and the series may have further members that aren't given here. A pair of members is compared in the methods that have both. The methods disagree on it if two put it in opposite orders, each by more than any stated margin, and it's otherwise too close to tell if one is within that margin. Signs are counted likewise. A percentage is null where the mean size is within the margin. Agreement between methods doesn't show that they're right.", "quantities": [{"quantity": "the share of its energy that the projectile takes away, in %", "methods_and_checks": ["Each value is from one trajectory of a neutral atom into a slab at rest, by Born–Oppenheimer dynamics in VASP in the functional that is named. It hasn't been checked against measurements. The periodic cells are small, which can change what leaves and the damage. Such cells were tested against much larger ones with Ar, on a learned potential. Where either cell lost an atom off its top, both lost as many in about 70%. The counts of broken bonds differed by 28% of their mean. Bonds are judged by distance."], "members": [{"member": "15 eV", "note": "In r²SCAN: The Ar is reflected, and keeps 0.70 eV (4.7% of its energy). Nothing else leaves within 296 fs. No bond is left broken or new. Its own record lists a doubt.", "r²SCAN": 4.7}, {"member": "25 eV", "note": "In r²SCAN: The Ar is reflected, and keeps 0.54 eV (2.1% of its energy). Nothing else leaves within 334 fs. Once relaxed, atoms of the slab that have moved by over 1 Å: 2 Cl and 2 O (the deepest began 1.4 Å beneath the host's top). The furthest move is 2.32 Å. Bonds between its remaining atoms that are broken: 2 Hf–O and 2 Hf–Cl. New ones: 2 Hf–Cl and 1 Hf–O (2.31 to 3.14 Å).", "r²SCAN": 2.1}, {"member": "50 eV", "note": "In r²SCAN: The Ar hasn't left by the end, when it's 5.1 Å above the host's top, with 0.5 eV of kinetic energy. It's going up, with 0.3 eV along the normal. Knocked off the top: Cl. Knocked clear, but too slow to get away: Cl. The computing time ran out before the impact was over, so the slab wasn't relaxed. The run in r²SCAN was stopped early, at 272 fs. Its own record lists a doubt."}]}, {"quantity": "the projectile's greatest depth beneath the host's highest atom, in Å", "methods_and_checks": ["Each value is from one trajectory of a neutral atom into a slab at rest, by Born–Oppenheimer dynamics in VASP in the functional that is named. It hasn't been checked against measurements."], "members": [{"member": "15 eV", "note": "Its own record lists a doubt.", "r²SCAN": -3.5}, {"member": "25 eV", "r²SCAN": -3.26}, {"member": "50 eV", "note": "The run in r²SCAN was stopped early, at 272 fs. Its own record lists a doubt.", "r²SCAN": -2.96}]}, {"quantity": "the greatest kinetic energy of any of the slab's atoms, in eV", "methods_and_checks": ["Each value is from one trajectory of a neutral atom into a slab at rest, by Born–Oppenheimer dynamics in VASP in the functional that is named. It hasn't been checked against measurements."], "members": [{"member": "15 eV", "note": "Its own record lists a doubt.", "r²SCAN": 7.39}, {"member": "25 eV", "r²SCAN": 13.34}, {"member": "50 eV", "note": "The run in r²SCAN was stopped early, at 272 fs. Its own record lists a doubt.", "r²SCAN": 29.81}]}, {"quantity": "the potential energy at the step with the greatest force on the projectile, in eV", "methods_and_checks": ["Single points in VASP on structures from one r²SCAN trajectory for each member, counted from the slab at rest and the projectile far away. All the methods share those structures, and what an impact leaves is partly chance, so their agreement doesn't make a jump between members a trend. No such energy has been checked against a measurement."], "members": [{"member": "15 eV", "note": "Its own record lists a doubt.", "r²SCAN": 7.93, "r²SCAN+rVV10": 7.82, "PBEsol": 7.31, "RPBE": 8.1}, {"member": "25 eV", "r²SCAN": 12.81, "r²SCAN+rVV10": 12.69, "PBEsol": 11.99, "RPBE": 12.92}, {"member": "50 eV", "note": "The run in r²SCAN was stopped early, at 272 fs. Its own record lists a doubt.", "r²SCAN": 24.95, "r²SCAN+rVV10": 24.8, "PBEsol": 23.79, "RPBE": 25.05}], "agreement": {"margin": 0.2, "all methods": {"on_each_member's_sign": {"agree": 3, "disagree": 0}, "on_each_pair's_order": {"agree": 3, "disagree": 0}}, "r²SCAN+rVV10 against r²SCAN": {"on_each_member's_sign": {"agree": 3, "disagree": 0}, "on_each_pair's_order": {"agree": 3, "disagree": 0}, "mean_difference": -0.127, "mean_absolute_difference_as_percent_of_the_mean_size": 0.8, "mean_absolute_difference_in_changes_between_members_as_percent_of_their_mean_size": 0.2}, "PBEsol against r²SCAN": {"on_each_member's_sign": {"agree": 3, "disagree": 0}, "on_each_pair's_order": {"agree": 3, "disagree": 0}, "mean_difference": -0.867, "mean_absolute_difference_as_percent_of_the_mean_size": 5.7, "mean_absolute_difference_in_changes_between_members_as_percent_of_their_mean_size": 3.2}, "RPBE against r²SCAN": {"on_each_member's_sign": {"agree": 3, "disagree": 0}, "on_each_pair's_order": {"agree": 3, "disagree": 0}, "mean_difference": 0.127, "mean_absolute_difference_as_percent_of_the_mean_size": 0.8, "mean_absolute_difference_in_changes_between_members_as_percent_of_their_mean_size": 0.4}}}]}